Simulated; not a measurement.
{"formula": "La2Ni3Si6", "space_group": "Cmmm", "property": "plasma frequency and Fermi velocity", "method": {"name": "r²SCAN", "program": "The DFT code and BoltzTraP2 26.3.1", "known_error": "In our tests on 28 metals, its plasma frequencies missed the measured ones by 13% in the median and were mostly too high, most of all in the magnets Fe and FeSn, at 1.7 and 2.6 times the measured."}, "notes": ["BoltzTraP2 interpolated the bands from 238 irreducible k-points. The sums over the Fermi surface are at 300 K, without spin–orbit coupling. The plasma frequency is Drude's, unscreened. All electrons are taken to have one mean free path λ, which isn't calculated. Correlations that make electrons heavier are left out."], "structure": {"cell": {"a": 4.058, "b": 21.705, "c": 4.129}, "sites": [["La", "4i", 0, 0.1661, 0], ["Ni", "2a", 0, 0, 0], ["Ni", "4j", 0, 0.39, 0.5], ["Si", "4i", 0, 0.4427, 0], ["Si", "4j", 0, 0.0572, 0.5], ["Si", "4j", 0, 0.2815, 0.5]], "relaxed_in": "r²SCAN", "starting_structure": "a guess, made by putting other elements into another crystal's structure, and relaxing or resizing it with learned potentials"}, "values": {"plasma_frequency_eV": 3.88, "rms_fermi_velocity_1e5_m_per_s": 6.1, "resistivity_times_mean_free_path_1e-16_ohm_m2": 21.9, "lowest_plasma_frequency_eV": 2.01, "highest_plasma_frequency_eV": 4.54, "resistivity_times_mean_free_path_along_best_axis_1e-16_ohm_m2": 15.6, "resistivity_times_mean_free_path_along_worst_axis_1e-16_ohm_m2": 69.6}, "ground_state": {"method": "r²SCAN", "program": "dft", "energy_above_hull_meV_per_atom": 0, "magnetic_order": "none"}, "notes_on_the_results": {"notes": ["The plasma frequency is 4.54 eV along c, 4.53 along a and 2.01 along b, with a root mean square of 3.88. On their own k-mesh, these sums have 0.26 states per eV and atom at the Fermi level.", "The resistivity times λ is 15.6 × 10⁻¹⁶ Ω m² along a, 17.1 along c and 69.6 along b, with a harmonic mean of 21.9."]}, "run_times": {"this_property": ["r²SCAN single point with band energies, 3 runs (11 atoms, 240 k-points): from 10 s (bands at 96 k-points) to 12 s (bands at 320 k-points) on 16 vCPUs (AMD EPYC), summing to 34 s.", "BoltzTraP2, band interpolation and Boltzmann transport, 2 runs (11 atoms, 7 bands): 3 s (96 irreducible k-points) and 4 s (238 irreducible k-points) on 4 vCPUs (Intel Xeon).", "Together these used 9.5 vCPU-minutes."]}}